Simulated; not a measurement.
{"material": "I4/mmm Y₂BiO₂(101) on Ia-3 Y₂O₃(110)", "family": "metals on semiconductors and insulators", "design": {"substrate": "Y2O3", "film": "Y2BiO2", "fit": 1}, "method": "One abrupt interface between two stoichiometric slabs in vacuum, at 0 K, with the film strained to the substrate. Indices are on the axes of each space group's standard setting. Each crystal was relaxed beforehand in r²SCAN+rVV10 in VASP. The learned potential PET-MAD ranked its faces and endings, and with D3 chose the arrangement, and but for magnetic metals and some other magnets set the film's thinning and inner displacements and each slab's far face, which DFT holds as they are. r²SCAN+rVV10 in our DFT code (PAW, 480 eV, dipole correction) relaxed up to 6 Å on each side of the interface, and the same atoms of each slab alone, for up to three pairs of endings. The values are those of the pair with the highest work of separation less the cost of its two cuts, which is the potential's less what the bare slabs gain in DFT. Band edges are those of the unstrained bulk crystals in HSE06, plus any spin–orbit shift from r²SCAN in VASP, lined up by the atoms' potentials in each slab's middle, and followed to the interface along any field there.", "check_against_measurements": {"summary": "The barriers were compared with published measurements on 249 pairs, whatever face was measured and with a pair's two barriers related by its measured gap, and were 0.45 eV off for electrons and 0.53 for holes (root mean square), with the largest misses on wide gaps. Their differences between two substrates under one metal beat predicting none, though for electrons only narrowly without the gaps of over 5 eV, but those between two metals on one substrate didn't: they were 0.44 eV off against 0.38, though 70% of those measured at 0.2 eV or more had the right sign. The works were compared with those of 62 pairs, mostly from liquid drops on ceramics or glass and then raised by 28% (the median by which the solid metals' calculated surface energies exceed their liquids' measured surface tensions), and were 0.76 J/m² too high on average, most of all on nitrides, SiC and diamond, and their differences were worse than predicting none (1.04 against 0.54 J/m²). The dipole is unchecked. Where two metals' barriers were calculated to differ by 0.65 eV or more, the measured difference was typically a third of that, so a ranking of metals is the calculation's, and may not hold in real contacts. The 25 electron barriers that were calculated at 0.6 eV or less, with 1.5 eV or more for holes, were 0.5 eV too low on average. About a fifth of the library was added after this comparison: most of its magnets, ordered alloys and semimetals, every crystal of over 24 atoms, and those with Pr, Nd or a noble gas. Eleven electron barriers with those metals, seven of them Cr's, were then 0.77 eV off, or 0.43 without Cr on BN, which was 2.2 eV too low. Three more were stopped unfinished.", "properties": {"electron barrier": {"bar": "missed, with an error in a change of substrate of 0.63 eV, against a bar of 0.40 and 1.31 for predicting no change", "least_change_taken_as_resolved": "0.65 eV"}, "hole barrier": {"bar": "missed, with an error in a change of substrate of 0.80 eV, against a bar of 0.40 and 1.71 for predicting no change", "least_change_taken_as_resolved": "0.8 eV"}}, "failed": {"a barrier's change between two metals on one substrate": "an error of 0.44 eV, against a bar of 0.40 and 0.38 for predicting no change", "work of separation": "an error in a change of 1.04 J/m², against a bar of 0.45 and 0.54 for predicting no change"}}, "known_limit": "Against measurements of liquid metals on crystals with a gap, this method's works of separation did worse than predicting no change. They are those of ideal, clean faces, and can be many times the measured ones, above all on diamond, SiC and nitrides.", "warnings": ["Only those faces of Y₂O₃ that have small cells were tried, so it may have one of lower energy.", "Nothing tests how far the two crystals would react in time, or whether this interface could be grown. Other faces, endings or oxygen contents can give very different values."], "caution": "Some of these results are doubtful; see the notes after them.", "substrate": {"formula": "Y2O3", "space_group": "Ia-3", "lattice_lengths_A": [10.585, 10.585, 10.585], "face": "(110)", "cells_in_the_ending": 1, "outer_planes_before_relaxing": "YO₃, Y₃O₂ at 0.4 Å, O at 0.6 Å, Y₃O₃ at 2.1 Å", "on_the_relaxed_bare_face": "each element's outermost atom lies at a depth of 0.0 Å for O and 0.2 Å for Y", "hse06_gap_eV": 5.68, "r2scan_rvv10_gap_without_spin_orbit_coupling_eV": 4.61, "spin_orbit_coupling_included": true, "bare_ionisation_energy_eV": 6.1, "bare_electron_affinity_eV": 0.42}, "film": {"formula": "Y2BiO2", "space_group": "I4/mmm", "lattice_lengths_A": [3.855, 3.855, 13.401], "face": "(101)", "cells_in_the_ending": 1, "outer_planes_before_relaxing": "Y, O at 0.3 Å, Bi at 1.2 Å, O at 2.2 Å", "on_the_relaxed_bare_face": "each element's outermost atom lies at a depth of 0.0 Å for O, 0.0 Å for Y and 1.2 Å for Bi", "note": "The lattice lengths are the unstrained crystal's, and the bare levels the strained film's.", "bare_work_function_eV": 2.6}, "fit": "6 cells of Y₂BiO₂(101) on 2 of Y₂O₃(110), with [13-1] along [1-1-1], in 158.5 Å² and 320 atoms; the film is strained by +1.4% and −3.1% in the plane and +0.8% along its normal", "values": {"electron_barrier_eV": 1.94, "hole_barrier_eV": 3.73, "work_of_separation_J_per_m2": 1.76, "shortest_distance_across_A": 2.12, "interface_dipole_eV": 0.23}, "standard_errors": {"work_of_separation_J_per_m2": 0.08, "electron_barrier_eV": 0.37, "hole_barrier_eV": 0.37, "interface_dipole_eV": 0.12, "shortest_distance_across_A": 0.04}, "definitions": {"electron_barrier_eV": "The substrate's conduction edge less the Fermi level.", "hole_barrier_eV": "The Fermi level less the substrate's valence edge.", "work_of_separation_J_per_m2": "The energy to part the interface into two relaxed slabs, with the film still strained.", "shortest_distance_across_A": "The shortest distance between an atom of the substrate and one of the film.", "interface_dipole_eV": "How far joining raises the film's levels against the substrate's, from where a common vacuum level puts them.", "standard_errors": "Rough allowances for tied endings, a field in a slab, charge in r²SCAN's bands or a semimetal's gap on the k-mesh. They aren't statistical, and leave out the method's own error."}, "search": ["the learned potential PET-MAD, with D3's dispersion, relaxed 96 placings of 6 pairs of endings, and has a work of separation of 1.85 J/m² for this one", "Y₂O₃ ends, before relaxing and in one cell of its face, in YO₃, Y₃O₂ at 0.4 Å, O at 0.6 Å, Y₃O₃ at 2.1 Å", "Y₂BiO₂ ends, before relaxing and in one cell of its face, in Y, O at 0.3 Å, Bi at 1.2 Å, O at 2.2 Å"], "other_endings": ["in the same DFT with Y₂O₃ ending in Y₃O₃, YO₃ at 0.4 Å, YO₃ at 1.9 Å, Y₃O₂ at 2.2 Å, which ranks 0.01 J/m² behind: electron barrier 2.02 eV, hole barrier 3.66 eV, dipole +0.33 eV and work of separation 1.75 J/m², with a bare ionisation energy of 5.93 eV for Y₂O₃ and Y–O nearest across (its joined cell's furthest atom, of O, moved 1.25 Å; less sure, for a rearranged joined cell)", "in the same DFT with Y₂BiO₂ ending in O, Y at 0.3 Å, Y at 1.5 Å, O at 1.9 Å, which ranks 0.05 J/m² behind: electron barrier 1.20 eV, hole barrier 4.48 eV, dipole +0.47 eV and work of separation 1.61 J/m², with a bare work function of 2.09 eV for Y₂BiO₂ and O–Y nearest across (its joined cell's furthest atom, of Bi, moved 1.35 Å; less sure, for a rearranged joined cell)", "another pair of endings ties with the first, in this ranking or in the potential's alone, so its values could have come first"], "bonding": "shortest distance across 2.12 Å (Y–O, the film's atom first); contacts within 1.17 times their covalent radii and 0.7 Å of both atoms' shortest: Y–O 5.0 per nm² at 2.12–2.30 Å, O–Y 3.2 per nm² at 2.22–2.36 Å, Bi–Y 1.9 per nm² at 3.32–3.68 Å", "structure": {"cell_A": [[9.167, 0.0, 0.0], [3.056, 17.286, 0.0], [0.0, 0.0, 46.08]], "symbols": "Y O O O Y Y O O O Y O Y O O Y Y O O Y O Y O O O Y Y O O O Y O Y O O Y Y O O Y O Y O O O Y Y O O O Y O Y O O Y Y O O Y O Y O O O Y Y O O O Y O Y O O Y Y O O Y O Y O O O Y Y O O O Y O Y O O Y Y O O Y O Y O O O Y Y O O O Y O Y O O Y Y O O Y O Y O O O Y Y O O O Y O Y O O Y Y O O Y O Y O O O Y Y O O O Y O Y O O Y Y O O Y O Y O O O Y Y O O O Y O Y O O Y Y O O Y O Y O O O Y Y O O O Y O Y O O Y Y O O Y O Y O Bi O Y Y O Bi O Y Y O Bi O Y Y O Bi O Y Y O Bi O Y Y O Bi O Y Y O Bi O Y Y O Bi O Y Y O Bi O Y Y O Bi O Y Y O Bi O Y Y O Bi O Y Y O Bi O Y Y O Bi O Y Y O Bi O Y Y O Bi O Y Y O Bi O Y Y O Bi O Y Y O Bi O Y Y O Bi O Y Y O Bi O Y Y O Bi O Y Y O Bi O Y Y O Bi O Y", "substrate_atoms": 200, "positions_from_the_learned_potential_A": [[1.74, 5.12, 6.86], [5.42, 8.01, 6.82], [5.15, 0.82, 6.81], [3.93, 5.14, 6.9], [4.38, 2.93, 7.06], [7.41, 7.26, 7.07], [6.49, 3.27, 7.21], [2.05, 3.07, 7.14], [8.74, 5.52, 7.02], [7.31, 1.18, 7.23], [8.41, 8.55, 8.44], [4.39, 6.61, 8.44], [2.04, 6.4, 8.57], [8.68, 2.27, 8.72], [7.67, 4.28, 8.69], [7.61, 17.27, 8.75], [6.6, 6.33, 8.84], [4.02, 2.17, 9.08], [1.69, 2.01, 9.04], [6.79, 0.09, 9.09], [7.84, 7.4, 10.45], [6.59, 3.25, 10.5], [4.07, 5.61, 10.48], [8.69, 5.26, 10.58], [1.73, 5.68, 10.68], [7.82, 1.37, 10.66], [2.05, 3.47, 10.75], [10.0, 7.84, 10.82], [0.85, 0.79, 10.84], [4.4, 3.39, 10.9], [3.92, 8.64, 12.21], [7.44, 4.46, 12.29], [6.84, 6.71, 12.29], [3.78, 1.84, 12.45], [4.58, 6.48, 12.53], [1.53, 2.16, 12.53], [8.44, 2.48, 12.61], [2.33, 6.25, 12.77], [1.73, 8.5, 12.78], [5.25, 4.33, 12.85], [7.84, 0.94, 14.16], [2.19, 3.52, 14.24], [8.31, 5.12, 14.25], [0.99, 0.85, 14.32], [7.44, 7.28, 14.4], [4.38, 2.96, 14.4], [9.64, 7.7, 14.49], [5.12, 7.38, 14.56], [5.64, 1.08, 14.57], [1.33, 5.54, 14.65], [5.38, 4.23, 15.96], [1.33, 2.3, 16.03], [8.17, 2.12, 16.04], [2.58, 6.62, 16.19], [4.58, 0.0, 16.27], [7.64, 4.32, 16.27], [3.53, 2.02, 16.36], [7.11, 6.52, 16.51], [4.78, 6.34, 16.52], [9.89, 4.41, 16.59], [4.78, 3.1, 17.9], [9.64, 7.56, 17.98], [0.99, 1.27, 17.99], [5.64, 0.94, 18.06], [7.84, 1.36, 18.15], [1.73, 5.68, 18.15], [5.12, 7.79, 18.23], [6.97, 3.52, 18.3], [3.92, 5.13, 18.31], [7.44, 7.7, 18.39], [0.84, 4.35, 19.75], [4.38, 0.15, 19.78], [3.76, 2.42, 19.78], [6.86, 6.17, 19.99], [1.52, 2.16, 20.02], [4.59, 6.46, 20.01], [2.34, 6.8, 20.12], [8.42, 1.94, 20.28], [7.83, 4.17, 20.29], [2.18, 0.01, 20.36], [1.73, 5.28, 21.69], [5.27, 7.81, 21.75], [5.23, 0.85, 21.74], [4.03, 5.23, 21.86], [4.39, 2.99, 21.87], [7.46, 7.28, 21.92], [6.59, 3.45, 22.07], [2.04, 3.09, 22.05], [8.71, 5.43, 22.17], [7.43, 1.24, 22.2], [8.38, 8.57, 23.72], [4.42, 6.69, 23.52], [2.12, 6.38, 23.74], [8.69, 2.4, 23.66], [7.71, 4.36, 23.84], [7.52, 17.21, 23.7], [6.55, 6.32, 23.84], [3.97, 2.23, 23.88], [1.63, 2.01, 23.92], [6.77, 0.03, 23.97], [7.85, 13.77, 6.86], [11.53, 16.65, 6.82], [2.1, 9.47, 6.81], [10.04, 13.78, 6.9], [10.49, 11.57, 7.06], [4.36, 15.91, 7.07], [3.44, 11.91, 7.21], [8.16, 11.71, 7.14], [5.68, 14.17, 7.02], [4.25, 9.83, 7.23], [5.35, 17.19, 8.44], [10.51, 15.25, 8.44], [8.15, 15.05, 8.57], [5.62, 10.91, 8.72], [4.61, 12.93, 8.69], [10.67, 8.62, 8.75], [3.55, 14.97, 8.84], [10.13, 10.82, 9.08], [7.8, 10.66, 9.04], [3.74, 8.74, 9.09], [4.78, 16.05, 10.45], [3.54, 11.89, 10.5], [10.18, 14.25, 10.48], [5.64, 13.9, 10.58], [7.84, 14.32, 10.68], [4.76, 10.01, 10.66], [8.16, 12.11, 10.75], [6.95, 16.48, 10.82], [6.96, 9.43, 10.84], [10.51, 12.04, 10.9], [10.03, 17.28, 12.21], [4.38, 13.1, 12.29], [3.78, 15.36, 12.29], [9.89, 10.48, 12.45], [10.69, 15.12, 12.53], [7.64, 10.8, 12.53], [5.38, 11.13, 12.61], [8.44, 14.89, 12.77], [7.84, 17.15, 12.78], [11.36, 12.97, 12.85], [4.78, 9.58, 14.16], [8.31, 12.16, 14.24], [5.25, 13.77, 14.25], [7.11, 9.5, 14.32], [4.38, 15.92, 14.4], [10.5, 11.6, 14.4], [6.58, 16.35, 14.49], [11.23, 16.02, 14.56], [2.58, 9.72, 14.57], [7.44, 14.18, 14.65], [2.33, 12.87, 15.96], [7.44, 10.94, 16.03], [5.12, 10.76, 16.04], [8.69, 15.27, 16.19], [10.69, 8.64, 16.27], [4.58, 12.96, 16.27], [9.64, 10.66, 16.36], [4.05, 15.17, 16.51], [10.89, 14.98, 16.52], [6.84, 13.05, 16.59], [10.89, 11.74, 17.9], [6.58, 16.21, 17.98], [7.11, 9.91, 17.99], [2.58, 9.58, 18.06], [4.78, 10.0, 18.15], [7.84, 14.33, 18.15], [11.23, 16.43, 18.23], [3.92, 12.16, 18.3], [10.03, 13.77, 18.31], [4.38, 16.35, 18.39], [6.97, 12.95, 19.68], [10.5, 8.77, 19.75], [9.89, 11.01, 19.77], [3.78, 14.81, 19.94], [7.65, 10.81, 19.99], [10.7, 15.14, 20.0], [8.45, 15.46, 20.08], [5.41, 10.57, 20.23], [4.8, 12.86, 20.17], [8.32, 8.65, 20.4], [7.85, 13.94, 21.62], [11.34, 16.45, 21.79], [2.23, 9.4, 21.71], [10.16, 13.79, 21.75], [10.52, 11.61, 21.85], [4.36, 15.95, 21.96], [3.58, 11.98, 21.91], [8.14, 11.7, 22.06], [5.64, 14.07, 22.0], [4.41, 9.83, 22.05], [5.29, 17.28, 23.44], [10.38, 15.21, 23.48], [8.15, 15.14, 23.38], [5.69, 10.89, 23.71], [4.65, 12.88, 23.53], [1.57, 8.71, 23.74], [3.43, 14.69, 23.83], [10.14, 10.79, 23.82], [7.98, 10.74, 23.97], [3.76, 8.79, 23.96], [10.18, 7.41, 39.22], [3.0, 6.61, 39.27], [9.49, 4.44, 37.98], [1.59, 7.92, 37.28], [6.2, 4.3, 37.11], [9.62, 6.94, 35.62], [2.57, 6.24, 35.4], [8.86, 3.89, 34.45], [10.06, 7.32, 33.52], [2.97, 6.57, 33.22], [8.85, 6.32, 31.95], [1.76, 5.56, 31.65], [8.11, 3.31, 30.96], [9.32, 6.7, 29.81], [2.26, 6.01, 29.54], [8.25, 5.65, 28.22], [1.14, 5.03, 27.89], [7.14, 3.01, 27.17], [8.7, 5.61, 25.64], [1.66, 5.48, 25.76], [7.63, 10.29, 39.22], [9.62, 9.49, 39.27], [6.94, 7.32, 37.98], [8.21, 10.8, 37.28], [3.66, 7.18, 37.11], [7.07, 9.82, 35.62], [9.19, 9.12, 35.4], [6.32, 6.77, 34.45], [7.51, 10.2, 33.52], [9.59, 9.45, 33.22], [6.3, 9.2, 31.95], [8.38, 8.45, 31.65], [5.59, 6.14, 30.97], [6.67, 9.48, 29.75], [8.76, 8.81, 29.45], [5.56, 8.45, 28.15], [7.66, 7.68, 27.83], [4.91, 5.49, 26.99], [5.95, 8.77, 26.03], [7.54, 7.49, 25.48], [5.08, 13.17, 39.22], [7.07, 12.37, 39.27], [4.4, 10.2, 37.98], [5.66, 13.68, 37.28], [10.28, 10.06, 37.11], [4.53, 12.7, 35.62], [6.65, 12.0, 35.4], [3.77, 9.65, 34.45], [4.96, 13.08, 33.52], [7.04, 12.33, 33.22], [3.76, 12.08, 31.95], [5.83, 11.33, 31.65], [2.99, 9.07, 30.99], [4.1, 12.42, 29.8], [6.1, 11.57, 29.42], [2.89, 11.5, 28.25], [4.82, 10.57, 27.86], [2.01, 8.54, 27.1], [3.85, 12.34, 25.57], [4.49, 10.2, 25.53], [11.7, 16.05, 39.22], [4.53, 15.25, 39.27], [11.02, 13.09, 37.98], [3.12, 16.57, 37.28], [7.73, 12.94, 37.11], [11.15, 15.58, 35.62], [4.1, 14.88, 35.4], [10.39, 12.54, 34.45], [11.59, 15.96, 33.52], [4.5, 15.21, 33.22], [10.38, 14.96, 31.95], [3.29, 14.21, 31.65], [9.58, 11.94, 30.91], [10.83, 15.34, 29.78], [3.75, 14.62, 29.57], [9.81, 14.5, 27.96], [2.65, 13.63, 27.9], [8.6, 11.55, 27.16], [10.51, 15.15, 25.86], [3.43, 14.45, 26.02], [6.1, 1.64, 39.22], [8.09, 0.85, 39.27], [8.47, 15.97, 37.98], [6.68, 2.16, 37.28], [5.18, 15.82, 37.11], [5.55, 1.18, 35.62], [7.67, 0.47, 35.4], [7.84, 15.42, 34.45], [5.98, 1.56, 33.52], [8.06, 0.81, 33.22], [4.77, 0.55, 31.95], [9.91, 17.09, 31.65], [7.12, 14.69, 30.7], [5.21, 0.94, 29.8], [7.34, 0.25, 29.59], [7.21, 17.25, 28.08], [9.29, 16.6, 27.95], [6.62, 14.07, 27.46], [4.75, 0.44, 25.96], [6.99, 0.08, 26.06], [3.55, 4.53, 39.22], [5.54, 3.73, 39.27], [2.87, 1.56, 37.98], [4.14, 5.04, 37.28], [8.75, 1.42, 37.11], [3.0, 4.06, 35.62], [5.12, 3.36, 35.4], [2.24, 1.01, 34.45], [3.44, 4.44, 33.52], [5.51, 3.69, 33.22], [2.23, 3.43, 31.95], [4.3, 2.68, 31.65], [1.5, 0.39, 30.88], [2.67, 3.84, 29.79], [4.76, 3.1, 29.55], [1.57, 2.89, 28.1], [3.58, 2.09, 27.95], [3.89, 17.25, 27.46], [2.05, 3.27, 25.82], [4.24, 2.62, 25.93]], "relaxed_positions_A": [[1.74, 5.12, 6.86], [5.42, 8.01, 6.82], [5.15, 0.82, 6.81], [3.93, 5.14, 6.9], [4.38, 2.93, 7.06], [7.41, 7.26, 7.07], [6.49, 3.27, 7.21], [2.05, 3.07, 7.14], [8.74, 5.52, 7.02], [7.31, 1.18, 7.23], [8.41, 8.55, 8.44], [4.39, 6.61, 8.44], [2.04, 6.4, 8.57], [8.68, 2.27, 8.72], [7.67, 4.28, 8.69], [7.61, 17.27, 8.75], [6.6, 6.33, 8.84], [4.02, 2.17, 9.08], [1.69, 2.01, 9.04], [6.79, 0.09, 9.09], [7.84, 7.4, 10.45], [6.59, 3.25, 10.5], [4.07, 5.61, 10.48], [8.69, 5.26, 10.58], [1.73, 5.68, 10.68], [7.82, 1.37, 10.66], [2.05, 3.47, 10.75], [10.0, 7.84, 10.82], [0.85, 0.79, 10.84], [4.4, 3.39, 10.9], [3.92, 8.64, 12.21], [7.44, 4.46, 12.29], [6.84, 6.71, 12.29], [3.78, 1.84, 12.45], [4.58, 6.48, 12.53], [1.53, 2.16, 12.53], [8.44, 2.48, 12.61], [2.33, 6.25, 12.77], [1.73, 8.5, 12.78], [5.25, 4.33, 12.85], [7.84, 0.94, 14.16], [2.19, 3.52, 14.24], [8.31, 5.12, 14.25], [0.99, 0.85, 14.32], [7.44, 7.28, 14.4], [4.38, 2.96, 14.4], [9.64, 7.7, 14.49], [5.12, 7.38, 14.56], [5.64, 1.08, 14.57], [1.33, 5.54, 14.65], [5.38, 4.23, 15.96], [1.33, 2.3, 16.03], [8.17, 2.12, 16.04], [2.58, 6.62, 16.19], [4.58, 0.0, 16.27], [7.64, 4.32, 16.27], [3.53, 2.02, 16.36], [7.11, 6.52, 16.51], [4.78, 6.34, 16.52], [9.89, 4.41, 16.59], [4.78, 3.1, 17.9], [9.64, 7.56, 17.98], [0.99, 1.27, 17.99], [5.64, 0.94, 18.06], [7.84, 1.36, 18.15], [1.73, 5.68, 18.15], [5.12, 7.79, 18.23], [6.97, 3.52, 18.3], [3.92, 5.13, 18.31], [7.44, 7.7, 18.39], [0.85, 4.35, 19.74], [4.37, 0.15, 19.79], [3.76, 2.42, 19.77], [6.86, 6.17, 19.98], [1.52, 2.15, 20.03], [4.58, 6.47, 20.03], [2.33, 6.8, 20.11], [8.42, 1.94, 20.27], [7.84, 4.17, 20.3], [2.17, 0.0, 20.34], [1.74, 5.27, 21.7], [5.27, 7.81, 21.75], [5.23, 0.85, 21.73], [4.04, 5.24, 21.86], [4.4, 2.99, 21.88], [7.45, 7.28, 21.93], [6.59, 3.45, 22.07], [2.06, 3.09, 22.05], [8.71, 5.42, 22.16], [7.44, 1.25, 22.21], [8.37, 8.57, 23.67], [4.42, 6.71, 23.55], [2.11, 6.39, 23.72], [8.73, 2.43, 23.6], [7.72, 4.36, 23.86], [7.53, 17.22, 23.71], [6.56, 6.32, 23.83], [4.0, 2.24, 23.88], [1.65, 2.0, 23.94], [6.79, 0.03, 23.96], [7.85, 13.77, 6.86], [11.53, 16.65, 6.82], [2.1, 9.47, 6.81], [10.04, 13.78, 6.9], [10.49, 11.57, 7.06], [4.36, 15.91, 7.07], [3.44, 11.91, 7.21], [8.16, 11.71, 7.14], [5.68, 14.17, 7.02], [4.25, 9.83, 7.23], [5.35, 17.19, 8.44], [10.51, 15.25, 8.44], [8.15, 15.05, 8.57], [5.62, 10.91, 8.72], [4.61, 12.93, 8.69], [10.67, 8.62, 8.75], [3.55, 14.97, 8.84], [10.13, 10.82, 9.08], [7.8, 10.66, 9.04], [3.74, 8.74, 9.09], [4.78, 16.05, 10.45], [3.54, 11.89, 10.5], [10.18, 14.25, 10.48], [5.64, 13.9, 10.58], [7.84, 14.32, 10.68], [4.76, 10.01, 10.66], [8.16, 12.11, 10.75], [6.95, 16.48, 10.82], [6.96, 9.43, 10.84], [10.51, 12.04, 10.9], [10.03, 17.28, 12.21], [4.38, 13.1, 12.29], [3.78, 15.36, 12.29], [9.89, 10.48, 12.45], [10.69, 15.12, 12.53], [7.64, 10.8, 12.53], [5.38, 11.13, 12.61], [8.44, 14.89, 12.77], [7.84, 17.15, 12.78], [11.36, 12.97, 12.85], [4.78, 9.58, 14.16], [8.31, 12.16, 14.24], [5.25, 13.77, 14.25], [7.11, 9.5, 14.32], [4.38, 15.92, 14.4], [10.5, 11.6, 14.4], [6.58, 16.35, 14.49], [11.23, 16.02, 14.56], [2.58, 9.72, 14.57], [7.44, 14.18, 14.65], [2.33, 12.87, 15.96], [7.44, 10.94, 16.03], [5.12, 10.76, 16.04], [8.69, 15.27, 16.19], [10.69, 8.64, 16.27], [4.58, 12.96, 16.27], [9.64, 10.66, 16.36], [4.05, 15.17, 16.51], [10.89, 14.98, 16.52], [6.84, 13.05, 16.59], [10.89, 11.74, 17.9], [6.58, 16.21, 17.98], [7.11, 9.91, 17.99], [2.58, 9.58, 18.06], [4.78, 10.0, 18.15], [7.84, 14.33, 18.15], [11.23, 16.43, 18.23], [3.92, 12.16, 18.3], [10.03, 13.77, 18.31], [4.38, 16.35, 18.39], [6.98, 12.94, 19.65], [10.5, 8.78, 19.76], [9.89, 11.01, 19.76], [3.77, 14.81, 19.92], [7.65, 10.81, 20.0], [10.7, 15.15, 20.01], [8.45, 15.46, 20.06], [5.41, 10.57, 20.22], [4.81, 12.86, 20.18], [8.32, 8.65, 20.39], [7.86, 13.94, 21.6], [11.34, 16.46, 21.77], [2.23, 9.41, 21.68], [10.16, 13.79, 21.73], [10.53, 11.61, 21.84], [4.36, 15.94, 21.97], [3.6, 11.99, 21.91], [8.15, 11.7, 22.04], [5.65, 14.08, 21.96], [4.42, 9.84, 22.06], [5.32, 17.3, 23.37], [10.38, 15.22, 23.47], [8.17, 15.16, 23.33], [5.7, 10.89, 23.7], [4.69, 12.9, 23.53], [1.56, 8.7, 23.71], [3.44, 14.7, 23.8], [10.13, 10.79, 23.8], [7.98, 10.73, 23.97], [3.74, 8.81, 23.95], [10.17, 7.38, 39.22], [2.99, 6.58, 39.27], [9.48, 4.42, 37.98], [1.58, 7.9, 37.28], [6.19, 4.27, 37.11], [9.61, 6.91, 35.62], [2.56, 6.21, 35.4], [8.85, 3.87, 34.45], [10.05, 7.3, 33.52], [2.96, 6.55, 33.22], [8.84, 6.29, 31.95], [1.75, 5.54, 31.65], [8.1, 3.27, 30.93], [9.3, 6.66, 29.8], [2.24, 5.98, 29.54], [8.23, 5.61, 28.2], [1.13, 5.02, 27.87], [7.29, 2.84, 27.28], [8.68, 5.58, 25.62], [1.66, 5.46, 25.76], [7.62, 10.26, 39.22], [9.61, 9.46, 39.27], [6.93, 7.3, 37.98], [8.2, 10.78, 37.28], [3.65, 7.15, 37.11], [7.07, 9.8, 35.62], [9.18, 9.09, 35.4], [6.31, 6.75, 34.45], [7.5, 10.18, 33.52], [9.58, 9.43, 33.22], [6.29, 9.17, 31.95], [8.37, 8.42, 31.65], [5.56, 6.13, 30.93], [6.66, 9.47, 29.74], [8.74, 8.78, 29.45], [5.57, 8.44, 28.13], [7.64, 7.65, 27.82], [4.83, 5.54, 27.01], [5.93, 8.73, 25.99], [7.57, 7.5, 25.49], [5.07, 13.14, 39.22], [7.06, 12.35, 39.27], [4.39, 10.18, 37.98], [5.65, 13.66, 37.28], [10.27, 10.04, 37.11], [4.52, 12.68, 35.62], [6.64, 11.97, 35.4], [3.76, 9.63, 34.45], [4.96, 13.06, 33.52], [7.03, 12.31, 33.22], [3.75, 12.05, 31.95], [5.82, 11.3, 31.65], [2.99, 9.03, 30.98], [4.08, 12.38, 29.8], [6.1, 11.57, 29.41], [2.84, 11.44, 28.29], [4.78, 10.53, 27.84], [1.9, 8.56, 27.03], [3.79, 12.3, 25.47], [4.49, 10.21, 25.53], [11.69, 16.03, 39.22], [4.52, 15.23, 39.27], [11.01, 13.06, 37.98], [3.11, 16.54, 37.28], [7.72, 12.92, 37.11], [11.14, 15.56, 35.62], [4.09, 14.86, 35.4], [10.38, 12.51, 34.45], [11.58, 15.94, 33.52], [4.49, 15.19, 33.22], [10.37, 14.93, 31.95], [3.28, 14.18, 31.65], [9.59, 11.89, 30.89], [10.79, 15.29, 29.77], [3.72, 14.58, 29.56], [9.73, 14.42, 27.96], [2.59, 13.56, 27.89], [8.61, 11.44, 27.16], [10.47, 15.09, 25.82], [3.36, 14.37, 26.01], [6.09, 1.62, 39.22], [8.08, 0.82, 39.27], [8.46, 15.94, 37.98], [6.67, 2.14, 37.28], [5.17, 15.8, 37.11], [5.54, 1.15, 35.62], [7.66, 0.45, 35.4], [7.83, 15.39, 34.45], [5.97, 1.54, 33.52], [8.05, 0.78, 33.22], [4.77, 0.53, 31.95], [9.9, 17.06, 31.65], [7.08, 14.73, 30.76], [5.19, 0.9, 29.79], [7.31, 0.19, 29.58], [7.19, 17.22, 28.07], [9.26, 16.52, 27.94], [6.5, 14.07, 27.32], [4.77, 0.45, 25.94], [6.99, 0.01, 26.06], [3.55, 4.5, 39.22], [5.54, 3.7, 39.27], [2.86, 1.54, 37.98], [4.13, 5.02, 37.28], [8.74, 1.39, 37.11], [2.99, 4.03, 35.62], [5.11, 3.33, 35.4], [2.23, 0.99, 34.45], [3.43, 4.42, 33.52], [5.51, 3.67, 33.22], [2.22, 3.41, 31.95], [4.3, 2.66, 31.65], [1.49, 0.39, 30.95], [2.65, 3.81, 29.78], [4.75, 3.06, 29.55], [1.58, 2.87, 28.07], [3.59, 2.07, 27.92], [3.89, 17.18, 27.4], [2.1, 3.28, 25.8], [4.3, 2.64, 25.95]], "largest_force_eV_per_A": 0.032}, "notes_on_the_results": {"warnings": ["The joined cell has rearranged, moving an atom of Y in Y₂BiO₂ by 1.2 Å, and another search could end elsewhere."]}, "run_times": ["structure search with the learned potential PET-MAD and D3 (320 atoms): 1,556 s on 16 vCPUs (AMD EPYC).", "r²SCAN+rVV10 potentials and edges of a bulk crystal in our DFT code (40 atoms): 9 s on 16 vCPUs (AMD EPYC).", "HSE06 band edges of a bulk crystal in our DFT code (40 atoms): 12 s on 60 vCPUs (AMD EPYC).", "r²SCAN+rVV10 relaxation of a slab in our DFT code, 7 runs (120 to 320 atoms): 219 to 2,146 s each on 16 vCPUs (AMD EPYC, Intel Xeon).", "r²SCAN+rVV10 single point of a slab in our DFT code, 3 runs (320 atoms): 453 to 834 s each on 60 vCPUs (Intel Xeon).", "r²SCAN+rVV10 single point of a slab in our DFT code, 4 runs (120 to 200 atoms): 149 to 229 s each on 16 vCPUs (AMD EPYC)."]}